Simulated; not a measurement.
{"material": "P6₃/mmc RhTe(10-10) on Pm-3m KMgF₃(110)", "family": "metals on semiconductors and insulators", "design": {"substrate": "KMgF3", "film": "RhTe", "fit": 1}, "method": "One abrupt interface between two stoichiometric slabs in vacuum, at 0 K, with the film strained to the substrate. Indices are on the axes of each space group's standard setting. Each crystal was relaxed beforehand in r²SCAN+rVV10 in VASP. The learned potential PET-MAD ranked its faces and endings, and with D3 chose the arrangement, and but for magnetic metals and some other magnets set the film's thinning and inner displacements and each slab's far face, which DFT holds as they are. r²SCAN+rVV10 in our DFT code (PAW, 480 eV, dipole correction) relaxed up to 6 Å on each side of the interface, and the same atoms of each slab alone, for up to three pairs of endings. The values are those of the pair with the highest work of separation less the cost of its two cuts, which is the potential's less what the bare slabs gain in DFT. Band edges are those of the unstrained bulk crystals in HSE06, plus any spin–orbit shift from r²SCAN in VASP, lined up by the atoms' potentials in each slab's middle, and followed to the interface along any field there.", "check_against_measurements": {"summary": "The barriers were compared with published measurements on 249 pairs, whatever face was measured and with a pair's two barriers related by its measured gap, and were 0.45 eV off for electrons and 0.53 for holes (root mean square), with the largest misses on wide gaps. Their differences between two substrates under one metal beat predicting none, though for electrons only narrowly without the gaps of over 5 eV, but those between two metals on one substrate didn't: they were 0.44 eV off against 0.38, though 70% of those measured at 0.2 eV or more had the right sign. The works were compared with those of 62 pairs, mostly from liquid drops on ceramics or glass and then raised by 28% (the median by which the solid metals' calculated surface energies exceed their liquids' measured surface tensions), and were 0.76 J/m² too high on average, most of all on nitrides, SiC and diamond, and their differences were worse than predicting none (1.04 against 0.54 J/m²). The dipole is unchecked. Where two metals' barriers were calculated to differ by 0.65 eV or more, the measured difference was typically a third of that, so a ranking of metals is the calculation's, and may not hold in real contacts. The 25 electron barriers that were calculated at 0.6 eV or less, with 1.5 eV or more for holes, were 0.5 eV too low on average. About a fifth of the library was added after this comparison: most of its magnets, ordered alloys and semimetals, every crystal of over 24 atoms, and those with Pr, Nd or a noble gas. Eleven electron barriers with those metals, seven of them Cr's, were then 0.77 eV off, or 0.43 without Cr on BN, which was 2.2 eV too low. Three more were stopped unfinished.", "properties": {"electron barrier": {"bar": "missed, with an error in a change of substrate of 0.63 eV, against a bar of 0.40 and 1.31 for predicting no change", "least_change_taken_as_resolved": "0.65 eV"}, "hole barrier": {"bar": "missed, with an error in a change of substrate of 0.80 eV, against a bar of 0.40 and 1.71 for predicting no change", "least_change_taken_as_resolved": "0.8 eV"}}, "failed": {"a barrier's change between two metals on one substrate": "an error of 0.44 eV, against a bar of 0.40 and 0.38 for predicting no change", "work of separation": "an error in a change of 1.04 J/m², against a bar of 0.45 and 0.54 for predicting no change"}}, "known_limit": "Against measurements of liquid metals on crystals with a gap, this method's works of separation did worse than predicting no change. They are those of ideal, clean faces, and can be many times the measured ones, above all on diamond, SiC and nitrides.", "warnings": ["Nothing tests how far the two crystals would react in time, or whether this interface could be grown. Other faces, endings or oxygen contents can give very different values."], "caution": "Some of these results are doubtful; see the notes after them.", "substrate": {"formula": "KMgF3", "space_group": "Pm-3m", "lattice_lengths_A": [3.95, 3.95, 3.95], "face": "(110)", "cells_in_the_ending": 1, "outer_planes_before_relaxing": "F, KMgF at 1.4 Å, F₂ at 2.8 Å (the cut goes through a plane of F₂, and leaves it partly filled, with F)", "on_the_relaxed_bare_face": "each element's outermost atom lies at a depth of 0.0 Å for F, 1.0 Å for K and 1.3 Å for Mg", "hse06_gap_eV": 9.8, "r2scan_rvv10_gap_without_spin_orbit_coupling_eV": 8.41, "spin_orbit_coupling_included": false, "bare_ionisation_energy_eV": 10.49, "bare_electron_affinity_eV": 0.69}, "film": {"formula": "RhTe", "space_group": "P6_3/mmc", "lattice_lengths_A": [4.006, 4.006, 5.693], "face": "(10-10)", "cells_in_the_ending": 1, "outer_planes_before_relaxing": "Te, Rh₂ at 1.2 Å, Te at 2.3 Å", "on_the_relaxed_bare_face": "each element's outermost atom lies at a depth of 0.0 Å for Te and 1.2 Å for Rh", "note": "The lattice lengths are the unstrained crystal's, and the bare levels the strained film's.", "bare_work_function_eV": 4.79}, "fit": "1 cell of RhTe(10-10) on 1 of KMgF₃(110), with [1-210] along [001], in 22.1 Å² and 51 atoms; the film is strained by −1.4% and −1.9% in the plane and +2.0% along its normal", "values": {"electron_barrier_eV": 4.61, "hole_barrier_eV": 5.19, "work_of_separation_J_per_m2": 0.37, "shortest_distance_across_A": 3.23, "interface_dipole_eV": -0.51}, "standard_errors": {}, "definitions": {"electron_barrier_eV": "The substrate's conduction edge less the Fermi level.", "hole_barrier_eV": "The Fermi level less the substrate's valence edge.", "work_of_separation_J_per_m2": "The energy to part the interface into two relaxed slabs, with the film still strained.", "shortest_distance_across_A": "The shortest distance between an atom of the substrate and one of the film.", "interface_dipole_eV": "How far joining raises the film's levels against the substrate's, from where a common vacuum level puts them."}, "search": ["the learned potential PET-MAD, with D3's dispersion, relaxed 32 placings, and has a work of separation of 0.39 J/m² for this one", "KMgF₃ ends, before relaxing and in one cell of its face, in F, KMgF at 1.4 Å, F₂ at 2.8 Å (the cut goes through a plane of F₂, and leaves it partly filled, with F)", "RhTe ends, before relaxing and in one cell of its face, in Te, Rh₂ at 1.2 Å, Te at 2.3 Å"], "other_endings": [], "bonding": "shortest distance across 3.23 Å (Te–Mg, the film's atom first); contacts within 1.17 times their covalent radii and 0.7 Å of both atoms' shortest: Te–Mg 4.5 per nm² at 3.23 Å, Te–K 9.1 per nm² at 3.77 Å, Rh–K 4.5 per nm² at 3.99 Å", "structure": {"cell_A": [[3.95, 0.0, 0.0], [0.0, 5.586, 0.0], [0.0, 0.0, 48.0]], "symbols": "F K Mg F F F K Mg F F F K Mg F F F K Mg F F F K Mg F F F K Mg F F F K Mg F F Te Rh Rh Te Te Rh Rh Te Te Rh Rh Te Te Rh Rh Te", "substrate_atoms": 35, "positions_from_the_learned_potential_A": [[1.98, 4.19, 7.15], [0.0, 5.45, 8.15], [1.98, 2.84, 8.45], [0.0, 2.56, 8.34], [1.97, 1.27, 9.63], [1.97, 4.09, 9.89], [3.95, 2.76, 11.2], [1.98, 5.58, 11.16], [0.0, 0.01, 11.17], [1.98, 4.19, 12.58], [1.98, 1.4, 12.58], [0.0, 0.0, 13.98], [1.98, 2.79, 13.98], [0.0, 2.79, 13.98], [1.98, 1.4, 15.37], [1.98, 4.19, 15.37], [0.0, 2.79, 16.77], [1.98, 0.0, 16.77], [0.0, 0.0, 16.77], [1.98, 4.19, 18.16], [1.98, 1.4, 18.16], [0.0, 0.0, 19.56], [1.98, 2.79, 19.56], [0.0, 2.79, 19.56], [1.98, 1.42, 21.0], [1.98, 4.21, 20.93], [0.0, 2.77, 22.35], [1.98, 5.58, 22.37], [0.0, 0.0, 22.37], [1.98, 4.09, 23.65], [1.98, 1.29, 23.9], [0.01, 5.47, 25.26], [1.99, 2.84, 25.12], [0.01, 2.63, 25.18], [1.98, 4.25, 26.38], [0.0, 4.3, 40.85], [1.98, 0.07, 39.56], [1.98, 2.94, 39.56], [0.0, 1.5, 38.55], [1.98, 4.3, 37.32], [0.0, 0.11, 36.17], [0.01, 2.9, 36.17], [1.98, 1.5, 34.95], [0.01, 4.3, 33.82], [1.98, 0.1, 32.6], [1.98, 2.9, 32.61], [0.0, 1.5, 31.47], [1.98, 4.29, 30.24], [0.0, 0.13, 29.21], [0.01, 2.86, 29.23], [1.98, 1.5, 27.99]], "relaxed_positions_A": [[1.98, 4.19, 7.15], [0.0, 5.45, 8.15], [1.98, 2.84, 8.45], [0.0, 2.56, 8.34], [1.97, 1.27, 9.63], [1.97, 4.09, 9.89], [3.95, 2.76, 11.2], [1.98, 5.58, 11.16], [0.0, 0.01, 11.17], [1.98, 4.19, 12.58], [1.98, 1.4, 12.58], [0.0, 0.0, 13.98], [1.98, 2.79, 13.98], [0.0, 2.79, 13.98], [1.98, 1.4, 15.37], [1.98, 4.19, 15.37], [0.0, 2.79, 16.77], [1.98, 0.0, 16.77], [0.0, 0.0, 16.77], [1.98, 4.19, 18.16], [1.98, 1.4, 18.16], [0.0, 0.0, 19.56], [1.98, 2.79, 19.56], [0.0, 2.79, 19.56], [1.98, 1.42, 21.0], [1.98, 4.22, 20.93], [0.0, 2.77, 22.35], [1.98, 5.58, 22.38], [0.0, 0.01, 22.37], [1.98, 4.09, 23.64], [1.98, 1.28, 23.9], [0.0, 5.47, 25.26], [1.98, 2.84, 25.12], [0.0, 2.62, 25.17], [1.98, 4.25, 26.37], [0.0, 4.29, 40.84], [1.98, 0.06, 39.56], [1.98, 2.94, 39.56], [0.0, 1.5, 38.54], [1.98, 4.3, 37.31], [0.0, 0.11, 36.17], [0.01, 2.9, 36.17], [1.98, 1.5, 34.95], [0.01, 4.3, 33.82], [1.98, 0.11, 32.62], [1.98, 2.9, 32.62], [0.0, 1.51, 31.47], [1.98, 4.29, 30.25], [0.0, 0.11, 29.25], [0.01, 2.88, 29.24], [1.98, 1.48, 28.05]], "largest_force_eV_per_A": 0.015}, "notes_on_the_results": {"warnings": ["KMgF₃'s bare levels, and so the dipole, are those of its partly filled plane, and may be far from a real surface's. So may the line-up, where the crystals hardly bond."]}, "run_times": ["structure search with the learned potential PET-MAD and D3 (51 atoms): 127 s on 16 vCPUs (AMD EPYC).", "r²SCAN+rVV10 potentials and edges of a bulk crystal in our DFT code (5 atoms): 4 s on 16 vCPUs (AMD EPYC).", "HSE06 band edges of a bulk crystal in our DFT code (5 atoms): 8 s on 16 vCPUs (Intel Xeon).", "r²SCAN+rVV10 relaxation of a slab in our DFT code, 3 runs (16 to 51 atoms): 53 to 144 s each on 16 vCPUs (Intel Xeon).", "r²SCAN+rVV10 single point of a slab in our DFT code, 3 runs (16 to 51 atoms): 18 to 113 s each on 16 vCPUs (AMD EPYC, Intel Xeon)."]}